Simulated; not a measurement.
{"property": "local vibrational modes of a defect", "host": "3C-SiC", "formula": "SiC", "defect": "O on a site of C paired with an interstitial H", "symbol": "O_C–H_i", "charge": "+1", "space_group_of_the_host": "F-43m", "series": ["Local modes of an interstitial H paired with another defect, in 3C-SiC", "Local modes of O_C–H_i in 3C-SiC, by charge", "Local modes of O_C–H_i(+1) across hosts"], "method": "Every value is calculated by DFT, and not measured, in the plane-wave PAW program VASP 6.6.1, and is in the meta-GGA r²SCAN unless it's under another method's name. The cell has 216 sites, on the lattice of r²SCAN in our DFT code, with one mean-value k-point, a cutoff of 500 eV and the PAW files C_GW_new, H_GW, O_GW_new and Si. Its charge has a uniform background, and its forces no correction for that. Each run began with a rough one in PBEsol, from neutral atoms, whose mismatch in charge can set off a BRMIX warning there. The form and spin that it starts from were the lowest at this charge in HSE06, in a search of many sites, shapes and spins in our DFT code, on an earlier build, in which this charge is stable for some Fermi levels. That leaves out states whose carrier spreads into the host's bands. Such a search misses a lower form in about 4% of cases. r²SCAN relaxed that start, and moved each light atom (H#2 and O#1) by ±0.02 Å along three axes. The other force constants began as the perfect supercell's in r²SCAN, with guessed springs for new bonds. Those that a local mode needs were then calculated, by further moves along it, until at least 95% of it lay along calculated moves. That analysis is by our own code. To compare methods, r²SCAN, the screened hybrid HSE06 and the GGAs PBEsol and RPBE were each set to relax the defect in a cell of 90 sites with one k-point, and to move it there along the highest of those modes, up to three (only the highest of a degenerate set), allowing for a small change in their shape. All keep that one lattice. Each method's own would change its values. There is no dispersion term, spin–orbit coupling, temperature or zero-point expansion of the lattice.", "lab_check": "For modes of H, r²SCAN passed a check against 43 measured lines, mostly stretches, in Si, Ge, III–V and II–VI compounds and oxides. Taking the anharmonic fundamental where one is given, it was 3.3% off on average and 12% at worst, and its changes between defects in one host were 15% off, with the right sign in all 61 that were over 3%. Ten of those stretches have only a harmonic value, which was 5% too high on average. With the same anharmonic shifts, HSE06 was about 4% off (mostly too high), PBEsol 6% (mostly too low) and RPBE 3%. For modes of heavier atoms, r²SCAN passed a check against 45 measured lines in semiconductors, with none in an oxide. It found no mode for one. Its harmonic values of the rest were 2.0% off on average and 9% at worst, and its changes between defects in one host were 8% off, with the right sign in 269 of the 270 that were over 3%. HSE06 was about 2% off, and PBEsol and RPBE 3 to 4% too low. Over both H and heavier atoms, 45 isotope shifts were 4.6% off. Most of the measured lines were read in abstracts, reviews and tables, and no mode in a gap of the host's bands was among them.", "known_error": "Most defects' modes in such crystals differ by under 3% between this cell and a smaller one. But among those for which the smaller was given up, as here, they differed by up to 15%, and no cell larger than this one was tried. Harder PAW files at 950 eV changed 115 defects' modes by 0.5% on average and 7% at most. Moving every atom changed three defects' by at most 0.2%. A mode near a band's edge can count as local in one cell and not in another, and one can be missed if it's weakly localised, above all in a gap, or if it lies mostly on a displaced neighbour. Under 1,000 cm⁻¹ HSE06's values, which come from its forces, are now and then rough. ", "definitions": "A local mode here lies outside the perfect crystal's phonon bands (over 1% above their top, or in a gap and 2.5% clear of them), and has at least 30% of its kinetic energy on the light atoms and their neighbours. The defect's other atoms may have modes of their own, which are given apart, and only where they were calculated and lie over 2% above the bands. The point group is that of the atoms within about 3 Å of the defect, to 0.05 Å. Modes that it makes degenerate are given as one, at their mean, since the cell's shape and its k-points can split them, and can lower the point group too. Wavenumbers are harmonic unless they're called anharmonic, and are for each element's commonest isotope. Whether a mode shows in infrared absorption or Raman scattering isn't calculated. A light atom's force constants and own wavenumbers are with every other atom held, along its three principal axes, and aren't lines of a spectrum. Its quartiles are those of the wavenumbers among which its kinetic energy along that axis is shared once all atoms move. Inside the host's bands these are rough, since they rest mostly on the perfect crystal's force constants, and are no sharp lines. A small v is a vacancy.", "notes": ["A smaller cell, of 90 sites, was tried first and given up. A light atom's bond came out 0.5% off the search's."], "structure_in_r²SCAN": {"shape": "One O lies 0.57 Å from a 4-fold site of C, with 2 Si at 1.70 Å and 1 H at 1.96 Å. One H lies between the sites, with 2 Si at 1.62 Å. Those two atoms are 1.96 Å apart.", "point_group": "C2v", "atoms_Å": {"O#1": "0.000 0.000 0.000", "H#2": "-1.962 0.003 -0.006", "Si#3": "-1.851 -1.141 -1.143", "Si#4": "-1.850 1.140 1.138", "Si#5": "0.669 -1.108 1.106", "Si#6": "0.668 1.107 -1.109"}, "largest_force_left_eV/Å": 0.004}, "electrons_in_r²SCAN": {"net_spin_μB": 0, "least_gap_within_one_spin_at_the_k_point_eV": 2.18, "energies_of_other_net_spins_above_it_unrelaxed_with_90_sites_and_one_k_point_eV": {"2 μB": 2.85}}, "top_of_the_host's_phonon_bands_in_r²SCAN": "965 cm⁻¹, from the force constants of a perfect cell of 216 sites. Those lack the long-range field of the longest longitudinal optical waves, which may lie higher, or in a gap. Without that field a gap among the optical bands can also close, and a mode in it then isn't listed.", "local_modes": [{"r²SCAN_wavenumber_cm⁻¹": 1848, "degeneracy": 1, "lies": "91% above the host's phonon bands", "shares_of_its_kinetic_energy": {"H#2": 0.97}, "moves_for_a_longest_of_1": {"H#2": "0.00 -0.71 -0.71"}, "changes_of_bonds_with_those_moves": {"H#2–Si#3": -1.01, "H#2–Si#4": 1.01}, "direction_of_H#2's_move": "0° from a ⟨110⟩ direction", "isotopes_in_r²SCAN": [{"change": "D in place of H at H#2", "wavenumber_cm⁻¹": 1330, "shift_cm⁻¹": -518.6, "ratio_of_H's_to_D's": 1.39}], "by_method_with_90_sites_and_one_k_point_cm⁻¹": {"r²SCAN": 1872, "HSE06": 1866, "PBEsol": 1909, "RPBE": 1904}, "methods'_range_as_%_of_their_mean": 2.3}, {"r²SCAN_wavenumber_cm⁻¹": 1236, "degeneracy": 1, "lies": "28% above the host's phonon bands", "shares_of_its_kinetic_energy": {"H#2": 0.91, "O#1": 0.07}, "moves_for_a_longest_of_1": {"O#1": "0.07 0.00 0.00", "H#2": "-1.00 0.01 -0.01"}, "changes_of_bonds_with_those_moves": {"O#1–H#2": 1.07}, "direction_of_H#2's_move": "1° from a ⟨100⟩ direction", "isotopes_in_r²SCAN": [{"change": "D in place of H at H#2", "no_value": "It then mixes with other modes, or no longer counts as local."}, {"change": "¹⁸O in place of ¹⁶O at O#1", "wavenumber_cm⁻¹": 1231, "shift_cm⁻¹": -4.8}], "by_method_with_90_sites_and_one_k_point_cm⁻¹": {"r²SCAN": 1239, "HSE06": 1214, "PBEsol": 1170, "RPBE": 1209}, "methods'_range_as_%_of_their_mean": 5.7}, {"r²SCAN_wavenumber_cm⁻¹": 1020, "degeneracy": 1, "lies": "6% above the host's phonon bands, but so near them that the longest longitudinal optical waves, which the cell lacks, may reach it", "shares_of_its_kinetic_energy": {"H#2": 0.74}, "moves_for_a_longest_of_1": {"H#2": "0.01 0.71 -0.71"}, "direction_of_H#2's_move": "1° from a ⟨110⟩ direction", "isotopes_in_r²SCAN": [{"change": "D in place of H at H#2", "no_value": "It then mixes with other modes, or no longer counts as local."}], "by_method_with_90_sites_and_one_k_point_cm⁻¹": {"r²SCAN": 1018, "HSE06": 1009, "PBEsol": 986, "RPBE": 1022}, "methods'_range_as_%_of_their_mean": 3.6}], "light_atoms_in_r²SCAN": [{"atom": "H#2", "neighbours_Å": {"Si#3": 1.616, "Si#4": 1.617, "O#1": 1.962}, "principal_axes": [{"axis": "0.00 0.71 0.71", "force_constant_eV/Å²": 12.3, "own_wavenumber_cm⁻¹": 1823, "quartiles_cm⁻¹": [1850, 1850, 1850]}, {"axis": "1.00 -0.01 0.01", "force_constant_eV/Å²": 5.22, "own_wavenumber_cm⁻¹": 1186, "quartiles_cm⁻¹": [1240, 1240, 1240]}, {"axis": "0.02 0.71 -0.71", "force_constant_eV/Å²": 3.36, "own_wavenumber_cm⁻¹": 953, "quartiles_cm⁻¹": [890, 1020, 1020]}], "harmonic_zero_point_energy_saved_by_D_meV": 71}, {"atom": "O#1", "neighbours_Å": {"Si#5": 1.703, "Si#6": 1.704, "H#2": 1.962}, "principal_axes": [{"axis": "0.01 -0.71 0.71", "force_constant_eV/Å²": 31.2, "own_wavenumber_cm⁻¹": 728, "quartiles_cm⁻¹": [730, 790, 830]}, {"axis": "-1.00 0.00 0.00", "force_constant_eV/Å²": 14.0, "own_wavenumber_cm⁻¹": 487, "quartiles_cm⁻¹": [200, 290, 480]}, {"axis": "0.00 0.71 0.71", "force_constant_eV/Å²": 6.2, "own_wavenumber_cm⁻¹": 325, "quartiles_cm⁻¹": [100, 300, 370]}]}], "bonds_by_method_with_90_sites_and_one_k_point_Å": {"mean from H#2 to Si#3 and Si#4": {"r²SCAN": 1.614, "HSE06": 1.617, "PBEsol": 1.624, "RPBE": 1.618}, "mean from O#1 to Si#5 and Si#6": {"r²SCAN": 1.702, "HSE06": 1.703, "PBEsol": 1.739, "RPBE": 1.746}}, "host_crystal": {"primitive_cell_Å": ["2.1783 -2.1783 0.0000", "-2.1783 0.0000 -2.1783", "2.1783 2.1783 0.0000"], "supercell_matrices": {"216 sites": [[-3, 0, 3], [-3, 0, -3], [-3, -6, -3]], "90 sites": [[1, 2, 4], [-1, 3, 1], [-4, -3, -2]]}}, "run_times": ["r²SCAN relaxation, force constants and local modes, in VASP, in the small cell (91 atoms): 1,510 s on 16 vCPUs (Intel Xeon).", "r²SCAN relaxation, force constants and local modes, in VASP, in the main cell (217 atoms): 3,372 s on 32 vCPUs (AMD EPYC).", "r²SCAN relaxation and displacements, in VASP, in the small cell (91 atoms): 650 s on 16 vCPUs (Intel Xeon).", "HSE06 relaxation and displacements, in VASP, in the small cell (91 atoms): 1,287 s on 16 vCPUs (Intel Xeon).", "PBEsol relaxation and displacements, in VASP, in the small cell (91 atoms): 352 s on 16 vCPUs (Intel Xeon).", "RPBE relaxation and displacements, in VASP, in the small cell (91 atoms): 387 s on 16 vCPUs (Intel Xeon).", "r²SCAN single point at another spin, in VASP, in the small cell (91 atoms): 154 s on 16 vCPUs (AMD EPYC)."]}